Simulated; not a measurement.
{"material": "F-43m AlSb(110) on F-43m AlP(110)", "family": "junctions of semiconductors and insulators", "design": {"substrate": "AlP", "film": "AlSb", "fit": 1}, "method": "One abrupt interface between two stoichiometric slabs in vacuum, at 0 K, with the film strained to the substrate. Indices are on the axes of each space group's standard setting. Each crystal was relaxed beforehand in r²SCAN+rVV10 in VASP. The learned potential PET-MAD ranked its faces and endings, and with D3 chose the arrangement, and but for magnetic metals and some other magnets set the film's thinning and inner displacements and each slab's far face, which DFT holds as they are. r²SCAN+rVV10 in our DFT code (PAW, 480 eV, dipole correction) relaxed up to 6 Å on each side of the interface, and the same atoms of each slab alone, for up to three pairs of endings. The values are those of the pair with the highest work of separation less the cost of its two cuts, which is the potential's less what the bare slabs gain in DFT. Band edges are those of the unstrained bulk crystals in HSE06, plus any spin–orbit shift from r²SCAN in VASP, lined up by the atoms' potentials in each slab's middle, and followed to the interface along any field there.", "check_against_measurements": {"summary": "The valence offsets were compared with published measurements on 103 pairs, whatever face was measured, and the conduction offsets on 40, many of them derived from measured gaps. They were 0.91 and 0.93 eV off (root mean square). Half of the valence offsets were within 0.38 eV, but 19 missed by over 1 eV, and the worst by 3.9 eV. Sorted afterwards, those with a face that is said to be made neutral by a partly filled plane, or with a warning of a field, did no better than predicting no change, and those with a gap of over 6 eV were about 1.2 eV off. The work and the dipole are unchecked. About a fifth of the library was added after this comparison: most of its magnets, ordered alloys and semimetals, every crystal of over 24 atoms, and those with Pr, Nd or a noble gas.", "properties": {"valence offset": {"bar": "missed, with a mean error in a change of 0.92 eV, against a bar of 0.35 and 1.76 for predicting no change", "least_change_taken_as_resolved": "0.95 eV"}, "conduction offset": {"bar": "missed, with a mean error in a change of 0.70 eV, against a bar of 0.35 and 1.42 for predicting no change", "least_change_taken_as_resolved": "0.95 eV"}}}, "known_limit": "Our DFT code often warns that a k-mesh, which is shifted off Γ, lacks the crystal's symmetry. For 107 bulk crystals with that warning, the HSE06 gaps were within 0.1 eV of VASP's. Its effect on the slabs is untested.", "warnings": ["Nothing tests how far the two crystals would react in time, or whether this interface could be grown. Other faces, endings or oxygen contents can give very different values."], "substrate": {"formula": "AlP", "space_group": "F-43m", "lattice_lengths_A": [5.464, 5.464, 5.464], "face": "(110)", "cells_in_the_ending": 1, "outer_planes_before_relaxing": "AlP, AlP at 1.9 Å", "on_the_relaxed_bare_face": "each element's outermost atom lies at a depth of 0.0 Å for P and 0.6 Å for Al", "hse06_gap_eV": 2.27, "r2scan_rvv10_gap_without_spin_orbit_coupling_eV": 1.86, "spin_orbit_coupling_included": false, "bare_ionisation_energy_eV": 6.28, "bare_electron_affinity_eV": 4.02}, "film": {"formula": "AlSb", "space_group": "F-43m", "lattice_lengths_A": [6.165, 6.165, 6.165], "face": "(110)", "cells_in_the_ending": 1, "outer_planes_before_relaxing": "AlSb, AlSb at 2.2 Å", "on_the_relaxed_bare_face": "each element's outermost atom lies at a depth of 0.0 Å for Sb and 0.8 Å for Al", "note": "The lattice lengths are the unstrained crystal's, and the bare levels the strained film's.", "hse06_gap_eV": 1.55, "r2scan_rvv10_gap_without_spin_orbit_coupling_eV": 1.45, "spin_orbit_coupling_included": true, "bare_ionisation_energy_eV": 5.17, "bare_electron_affinity_eV": 3.61}, "fit": "3 cells of AlSb(110) on 4 of AlP(110), with [1-1-2] along [1-10], in 84.4 Å² and 146 atoms; the film is strained by +2.3% and +2.3% in the plane and −1.4% along its normal", "values": {"valence_offset_eV": 1.16, "conduction_offset_eV": 0.45, "work_of_separation_J_per_m2": 0.87, "shortest_distance_across_A": 2.41, "interface_dipole_eV": 0.04, "alignment": "staggered (type II), with the lower conduction edge in AlP and the higher valence edge in AlSb"}, "standard_errors": {}, "definitions": {"valence_offset_eV": "The film's valence edge less the substrate's.", "conduction_offset_eV": "The film's conduction edge less the substrate's.", "work_of_separation_J_per_m2": "The energy to part the interface into two relaxed slabs, with the film still strained.", "shortest_distance_across_A": "The shortest distance between an atom of the substrate and one of the film.", "interface_dipole_eV": "How far joining raises the film's levels against the substrate's, from where a common vacuum level puts them."}, "search": ["the learned potential PET-MAD, with D3's dispersion, relaxed 32 placings, and has a work of separation of 0.84 J/m² for this one", "AlP ends, before relaxing and in one cell of its face, in AlP, AlP at 1.9 Å", "AlSb ends, before relaxing and in one cell of its face, in AlSb, AlSb at 2.2 Å"], "other_endings": [], "bonding": "shortest distance across 2.41 Å (Al–P, the film's atom first); contacts within 1.17 times their covalent radii and 0.7 Å of both atoms' shortest: Al–P 2.4 per nm² at 2.41–2.60 Å, Al–Al 1.2 per nm² at 2.56 Å, Sb–P 1.2 per nm² at 2.56 Å, Sb–Al 2.4 per nm² at 2.67–2.68 Å", "structure": {"cell_A": [[7.727, 0.0, 0.0], [0.0, 10.927, 0.0], [0.0, 0.0, 56.0]], "symbols": "Al P Al P Al P Al P Al P Al P Al P Al P Al P Al P Al P Al P Al P Al P Al P Al P Al P Al P Al P Al P Al P Al P Al P Al P Al P Al P Al P Al P Al P Al P Al P Al P Al P Al P Al P Al P Al P Al P Al P Al P Al Sb Al Sb Al Sb Al Sb Al Sb Al Sb Al Sb Al Sb Al Sb Al Sb Al Sb Al Sb Al Sb Al Sb Al Sb Al Sb Al Sb Al Sb Al Sb Al Sb Al Sb Al Sb Al Sb Al Sb Al Sb Al Sb Al Sb Al Sb Al Sb Al Sb Al Sb Al Sb Al Sb", "substrate_atoms": 80, "positions_from_the_learned_potential_A": [[1.93, 2.33, 7.93], [7.72, 1.22, 7.32], [7.73, 0.0, 9.34], [1.93, 4.1, 9.44], [1.93, 2.72, 11.37], [0.0, 1.34, 11.34], [0.0, 0.0, 13.28], [1.93, 4.1, 13.28], [1.93, 2.73, 15.21], [0.0, 1.37, 15.21], [0.0, 0.0, 17.15], [1.93, 4.1, 17.15], [1.93, 2.73, 19.08], [0.0, 1.37, 19.08], [0.01, 0.0, 21.03], [1.9, 4.05, 21.04], [1.87, 2.68, 22.99], [7.7, 1.29, 23.05], [7.57, 10.72, 24.93], [1.96, 4.11, 24.87], [1.93, 7.79, 7.93], [7.72, 6.69, 7.32], [7.73, 5.47, 9.34], [1.93, 9.56, 9.44], [1.93, 8.18, 11.37], [0.0, 6.81, 11.34], [0.0, 5.46, 13.28], [1.93, 9.56, 13.28], [1.93, 8.2, 15.21], [0.0, 6.83, 15.21], [0.0, 5.46, 17.15], [1.93, 9.56, 17.15], [1.93, 8.2, 19.08], [0.0, 6.83, 19.08], [0.02, 5.47, 20.99], [1.95, 9.56, 21.05], [1.96, 8.21, 23.02], [0.01, 6.87, 22.88], [0.07, 5.63, 24.88], [2.0, 9.6, 25.01], [5.79, 2.33, 7.93], [3.86, 1.22, 7.32], [3.86, 0.0, 9.34], [5.79, 4.1, 9.44], [5.8, 2.72, 11.37], [3.86, 1.34, 11.34], [3.86, 0.0, 13.28], [5.8, 4.1, 13.28], [5.8, 2.73, 15.21], [3.86, 1.37, 15.21], [3.86, 0.0, 17.15], [5.8, 4.1, 17.15], [5.8, 2.73, 19.08], [3.86, 1.37, 19.08], [3.87, 0.01, 20.95], [5.81, 4.11, 21.02], [5.89, 2.8, 22.99], [3.9, 1.53, 22.79], [3.86, 10.63, 24.12], [5.89, 4.12, 24.98], [5.79, 7.79, 7.93], [3.86, 6.69, 7.32], [3.86, 5.47, 9.34], [5.79, 9.56, 9.44], [5.8, 8.18, 11.37], [3.86, 6.81, 11.34], [3.86, 5.46, 13.28], [5.8, 9.56, 13.28], [5.8, 8.2, 15.21], [3.86, 6.83, 15.21], [3.86, 5.46, 17.15], [5.8, 9.56, 17.15], [5.8, 8.2, 19.08], [3.86, 6.83, 19.08], [3.83, 5.41, 20.98], [5.79, 9.57, 20.98], [5.72, 8.06, 22.79], [3.81, 6.72, 22.93], [3.93, 5.46, 24.96], [5.65, 9.32, 24.71], [4.19, 9.75, 47.91], [6.49, 10.85, 48.68], [7.66, 10.04, 46.41], [7.63, 7.33, 46.31], [3.83, 10.02, 44.18], [6.39, 0.01, 44.2], [7.69, 10.02, 42.04], [7.66, 7.31, 42.04], [3.82, 10.02, 39.89], [6.37, 0.02, 39.89], [7.69, 10.02, 37.73], [7.66, 7.31, 37.74], [3.82, 10.02, 35.58], [6.37, 0.02, 35.58], [7.69, 10.02, 33.43], [7.66, 7.31, 33.43], [3.8, 10.04, 31.24], [6.36, 0.04, 31.33], [7.72, 10.16, 29.18], [7.51, 7.46, 29.24], [4.02, 9.54, 26.7], [6.31, 0.36, 27.21], [6.76, 2.46, 47.91], [1.34, 3.57, 48.68], [2.51, 2.75, 46.41], [2.47, 0.04, 46.31], [6.41, 2.73, 44.18], [1.24, 3.65, 44.2], [2.54, 2.73, 42.04], [2.51, 0.02, 42.04], [6.4, 2.73, 39.89], [1.22, 3.66, 39.89], [2.54, 2.73, 37.73], [2.51, 0.02, 37.74], [6.4, 2.73, 35.58], [1.22, 3.66, 35.58], [2.54, 2.73, 33.43], [2.51, 0.02, 33.43], [6.45, 2.72, 31.33], [1.27, 3.63, 31.23], [2.7, 2.54, 29.17], [2.62, 10.78, 28.94], [6.43, 2.99, 27.03], [1.24, 3.74, 27.31], [1.61, 6.11, 47.91], [3.92, 7.21, 48.68], [5.08, 6.4, 46.41], [5.05, 3.68, 46.31], [1.26, 6.37, 44.18], [3.82, 7.3, 44.2], [5.11, 6.38, 42.04], [5.09, 3.66, 42.04], [1.25, 6.38, 39.89], [3.8, 7.31, 39.89], [5.11, 6.38, 37.73], [5.09, 3.66, 37.74], [1.25, 6.38, 35.58], [3.8, 7.31, 35.58], [5.11, 6.38, 33.43], [5.09, 3.66, 33.43], [1.2, 6.38, 31.26], [3.72, 7.34, 31.36], [5.04, 6.37, 29.29], [5.13, 3.71, 29.23], [0.98, 6.47, 27.11], [3.63, 6.96, 27.15]], "relaxed_positions_A": [[1.93, 2.33, 7.93], [7.72, 1.22, 7.32], [7.73, 0.0, 9.34], [1.93, 4.1, 9.44], [1.93, 2.72, 11.37], [0.0, 1.34, 11.34], [0.0, 0.0, 13.28], [1.93, 4.1, 13.28], [1.93, 2.73, 15.21], [0.0, 1.37, 15.21], [0.0, 0.0, 17.15], [1.93, 4.1, 17.15], [1.93, 2.73, 19.08], [0.0, 1.37, 19.08], [0.01, 0.01, 21.04], [1.9, 4.05, 21.04], [1.87, 2.69, 23.01], [7.7, 1.3, 23.05], [7.57, 10.72, 24.93], [1.96, 4.13, 24.88], [1.93, 7.79, 7.93], [7.72, 6.69, 7.32], [7.73, 5.47, 9.34], [1.93, 9.56, 9.44], [1.93, 8.18, 11.37], [0.0, 6.81, 11.34], [0.0, 5.46, 13.28], [1.93, 9.56, 13.28], [1.93, 8.2, 15.21], [0.0, 6.83, 15.21], [0.0, 5.46, 17.15], [1.93, 9.56, 17.15], [1.93, 8.2, 19.08], [0.0, 6.83, 19.08], [0.02, 5.47, 21.0], [1.95, 9.55, 21.05], [1.96, 8.21, 23.04], [0.01, 6.88, 22.89], [0.07, 5.65, 24.9], [1.99, 9.61, 25.04], [5.79, 2.33, 7.93], [3.86, 1.22, 7.32], [3.86, 0.0, 9.34], [5.79, 4.1, 9.44], [5.8, 2.72, 11.37], [3.86, 1.34, 11.34], [3.86, 0.0, 13.28], [5.8, 4.1, 13.28], [5.8, 2.73, 15.21], [3.86, 1.37, 15.21], [3.86, 0.0, 17.15], [5.8, 4.1, 17.15], [5.8, 2.73, 19.08], [3.86, 1.37, 19.08], [3.87, 0.0, 20.96], [5.81, 4.11, 21.03], [5.89, 2.81, 23.02], [3.9, 1.52, 22.81], [3.85, 10.63, 24.14], [5.9, 4.13, 24.99], [5.79, 7.79, 7.93], [3.86, 6.69, 7.32], [3.86, 5.47, 9.34], [5.79, 9.56, 9.44], [5.8, 8.18, 11.37], [3.86, 6.81, 11.34], [3.86, 5.46, 13.28], [5.8, 9.56, 13.28], [5.8, 8.2, 15.21], [3.86, 6.83, 15.21], [3.86, 5.46, 17.15], [5.8, 9.56, 17.15], [5.8, 8.2, 19.08], [3.86, 6.83, 19.08], [3.83, 5.41, 21.0], [5.8, 9.56, 20.98], [5.71, 8.07, 22.8], [3.8, 6.72, 22.94], [3.93, 5.46, 24.97], [5.64, 9.33, 24.73], [4.19, 9.74, 47.94], [6.49, 10.85, 48.71], [7.66, 10.03, 46.44], [7.63, 7.32, 46.34], [3.83, 10.01, 44.21], [6.39, 0.01, 44.23], [7.69, 10.01, 42.07], [7.66, 7.3, 42.07], [3.82, 10.01, 39.92], [6.37, 0.02, 39.92], [7.69, 10.01, 37.76], [7.66, 7.3, 37.77], [3.82, 10.01, 35.61], [6.37, 0.02, 35.62], [7.69, 10.01, 33.46], [7.66, 7.3, 33.46], [3.8, 10.03, 31.27], [6.36, 0.03, 31.36], [7.73, 10.16, 29.23], [7.51, 7.45, 29.27], [4.04, 9.57, 26.77], [6.33, 0.35, 27.23], [6.76, 2.46, 47.94], [1.34, 3.56, 48.71], [2.51, 2.75, 46.44], [2.47, 0.04, 46.34], [6.41, 2.73, 44.21], [1.24, 3.65, 44.23], [2.54, 2.73, 42.07], [2.51, 0.02, 42.07], [6.4, 2.73, 39.92], [1.22, 3.66, 39.92], [2.54, 2.73, 37.76], [2.51, 0.02, 37.77], [6.4, 2.73, 35.61], [1.22, 3.66, 35.62], [2.54, 2.73, 33.46], [2.51, 0.02, 33.46], [6.45, 2.72, 31.35], [1.27, 3.63, 31.25], [2.71, 2.54, 29.2], [2.62, 10.78, 28.97], [6.41, 3.0, 27.05], [1.25, 3.73, 27.32], [1.61, 6.1, 47.94], [3.91, 7.2, 48.71], [5.08, 6.39, 46.44], [5.05, 3.68, 46.34], [1.26, 6.37, 44.21], [3.81, 7.29, 44.23], [5.11, 6.37, 42.07], [5.09, 3.66, 42.07], [1.25, 6.37, 39.92], [3.8, 7.3, 39.92], [5.11, 6.37, 37.76], [5.09, 3.66, 37.77], [1.25, 6.37, 35.61], [3.8, 7.3, 35.62], [5.11, 6.37, 33.46], [5.09, 3.66, 33.46], [1.2, 6.38, 31.29], [3.73, 7.33, 31.39], [5.03, 6.37, 29.31], [5.13, 3.71, 29.26], [0.98, 6.47, 27.14], [3.63, 6.98, 27.16]], "largest_force_eV_per_A": 0.027}, "run_times": ["structure search with the learned potential PET-MAD and D3 (146 atoms): 250 s on 16 vCPUs (AMD EPYC).", "r²SCAN+rVV10 potentials and edges of a bulk crystal in our DFT code, 2 runs (2 atoms): 8 to 12 s each on 16 vCPUs (AMD EPYC).", "HSE06 band edges of a bulk crystal in our DFT code, 2 runs (2 atoms): 4 to 15 s each on 16 vCPUs (AMD EPYC).", "r²SCAN+rVV10 relaxation of a slab in our DFT code, 3 runs (66 to 146 atoms): 19 to 99 s each on 16 vCPUs (AMD EPYC).", "r²SCAN+rVV10 single point of a slab in our DFT code, 3 runs (66 to 146 atoms): 25 to 89 s each on 16 vCPUs (AMD EPYC)."]}